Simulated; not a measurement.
{"material": "C2/m NiPS₃(001) on C2/c Ta₂O₅(100)", "family": "junctions of semiconductors and insulators", "design": {"substrate": "Ta2O5", "film": "NiPS3", "fit": 1}, "method": "One abrupt interface between two stoichiometric slabs in vacuum, at 0 K, with the film strained to the substrate. Indices are on the axes of each space group's standard setting. Each crystal was relaxed beforehand in r²SCAN+rVV10 in VASP. The learned potential PET-MAD ranked its faces and endings, and with D3 chose the arrangement, and but for magnetic metals and some other magnets set the film's thinning and inner displacements and each slab's far face, which DFT holds as they are. r²SCAN+rVV10 in our DFT code (PAW, 480 eV, dipole correction) relaxed up to 6 Å on each side of the interface, and the same atoms of each slab alone, for up to three pairs of endings. The values are those of the pair with the highest work of separation less the cost of its two cuts, which is the potential's less what the bare slabs gain in DFT. Band edges are those of the unstrained bulk crystals in HSE06, plus any spin–orbit shift from r²SCAN in VASP, lined up by the atoms' potentials in each slab's middle, and followed to the interface along any field there.", "check_against_measurements": {"summary": "The valence offsets were compared with published measurements on 103 pairs, whatever face was measured, and the conduction offsets on 40, many of them derived from measured gaps. They were 0.91 and 0.93 eV off (root mean square). Half of the valence offsets were within 0.38 eV, but 19 missed by over 1 eV, and the worst by 3.9 eV. Sorted afterwards, those with a face that is said to be made neutral by a partly filled plane, or with a warning of a field, did no better than predicting no change, and those with a gap of over 6 eV were about 1.2 eV off. The work and the dipole are unchecked. About a fifth of the library was added after this comparison: most of its magnets, ordered alloys and semimetals, every crystal of over 24 atoms, and those with Pr, Nd or a noble gas.", "properties": {"valence offset": {"bar": "missed, with a mean error in a change of 0.92 eV, against a bar of 0.35 and 1.76 for predicting no change", "least_change_taken_as_resolved": "0.95 eV"}, "conduction offset": {"bar": "missed, with a mean error in a change of 0.70 eV, against a bar of 0.35 and 1.42 for predicting no change", "least_change_taken_as_resolved": "0.95 eV"}}}, "known_limit": "Our DFT code often warns that a k-mesh, which is shifted off Γ, lacks the crystal's symmetry. For 107 bulk crystals with that warning, the HSE06 gaps were within 0.1 eV of VASP's. Its effect on the slabs is untested.", "warnings": ["HSE06 can miss a magnet's gap by over 1 eV. It makes those of iron(III)'s and chromium(III)'s oxides too wide, and those of manganese(II)'s compounds too narrow.", "This is the B form of Ta₂O₅, which is made under pressure, and not the form of usual films.", "Nothing tests how far the two crystals would react in time, or whether this interface could be grown. Other faces, endings or oxygen contents can give very different values."], "substrate": {"formula": "Ta2O5", "space_group": "C2/c", "lattice_lengths_A": [12.798, 4.838, 5.511], "face": "(100)", "cells_in_the_ending": 1, "outer_planes_before_relaxing": "O₂, Ta₂ at 0.8 Å, O₂ at 1.2 Å, O₂ at 2.5 Å", "on_the_relaxed_bare_face": "each element's outermost atom lies at a depth of 0.0 Å for O and 0.8 Å for Ta", "hse06_gap_eV": 4.69, "r2scan_rvv10_gap_without_spin_orbit_coupling_eV": 3.68, "spin_orbit_coupling_included": true, "bare_ionisation_energy_eV": 8.86, "bare_electron_affinity_eV": 4.17}, "film": {"formula": "NiPS3", "space_group": "C2/m", "lattice_lengths_A": [5.801, 10.041, 6.612], "face": "(001)", "cells_in_the_ending": 1, "outer_planes_before_relaxing": "S₆, P₂ at 0.5 Å, Ni₄ at 1.5 Å, P₂ at 2.6 Å", "on_the_relaxed_bare_face": "each element's outermost atom lies at a depth of 0.0 Å for S, 0.5 Å for P and 1.6 Å for Ni", "space_group_note": "The group is that without the spins. The cell was relaxed in a magnetic order of lower symmetry.", "note": "The lattice lengths are the unstrained crystal's, and the bare levels the strained film's.", "hse06_gap_eV": 2.99, "r2scan_rvv10_gap_without_spin_orbit_coupling_eV": 1.57, "spin_orbit_coupling_included": false, "bare_ionisation_energy_eV": 6.57, "bare_electron_affinity_eV": 3.58}, "fit": "1 cell of NiPS₃(001) on 2 of Ta₂O₅(100), with [100] along [001], in 53.3 Å² and 164 atoms; the film is strained by −3.6% and −5.0% in the plane and +4.8% along its normal", "values": {"valence_offset_eV": 2.11, "conduction_offset_eV": 0.42, "work_of_separation_J_per_m2": 0.39, "shortest_distance_across_A": 3.04, "interface_dipole_eV": -0.18, "alignment": "staggered (type II), with the lower conduction edge in Ta₂O₅ and the higher valence edge in NiPS₃"}, "standard_errors": {}, "definitions": {"valence_offset_eV": "The film's valence edge less the substrate's.", "conduction_offset_eV": "The film's conduction edge less the substrate's.", "work_of_separation_J_per_m2": "The energy to part the interface into two relaxed slabs, with the film still strained.", "shortest_distance_across_A": "The shortest distance between an atom of the substrate and one of the film.", "interface_dipole_eV": "How far joining raises the film's levels against the substrate's, from where a common vacuum level puts them."}, "search": ["the learned potential PET-MAD, with D3's dispersion, relaxed 32 placings, and has a work of separation of 0.38 J/m² for this one", "Ta₂O₅ ends, before relaxing and in one cell of its face, in O₂, Ta₂ at 0.8 Å, O₂ at 1.2 Å, O₂ at 2.5 Å", "NiPS₃ ends, before relaxing and in one cell of its face, in S₆, P₂ at 0.5 Å, Ni₄ at 1.5 Å, P₂ at 2.6 Å", "the potential has no spin, and was given Mg in place of Ni", "in the search, magnetic NiPS₃ kept its bulk's structure throughout"], "other_endings": [], "bonding": "shortest distance across 3.04 Å (S–O, the film's atom first); contacts within 1.17 times their covalent radii and 0.7 Å of both atoms' shortest: none", "magnetism": ["bulk NiPS₃ is antiferromagnetic, with 1.4 µB on Ni, which came lowest from 10 collinear starts in VASP's r²SCAN before it was relaxed, though another nearly ties with it; longer and non-collinear orders weren't tried, and the real crystal's may differ", "in our DFT code's spheres, which differ from VASP's, its magnetic atoms nearest the interface have 1.3 µB on Ni, against 1.3 µB on Ni at the bare face; inside the slab they have 1.4 µB on Ni", "NiPS₃'s cells are counted as magnetic ones, and its slab's moments needn't cancel", "with spins started as in the bulk, the joined cell has 0.0 µB, and its parts 0.0"], "moments_of_the_structures_atoms_bohr_magnetons": [0.0, 0.0, -0.0, -0.0, 0.0, 0.0, 0.0, 0.0, 0.0, 0.0, -0.0, -0.0, 0.0, 0.0, 0.0, 0.0, -0.0, -0.0, 0.0, 0.0, 0.0, 0.0, 0.0, 0.0, -0.0, -0.0, 0.0, 0.0, -0.0, -0.0, -0.0, -0.0, 0.0, 0.0, 0.0, 0.0, 0.0, 0.0, -0.0, -0.0, 0.0, 0.0, 0.0, 0.0, -0.0, -0.0, 0.0, 0.0, 0.0, 0.0, 0.0, 0.0, -0.0, -0.0, 0.0, 0.0, 0.0, 0.0, -0.0, -0.0, 0.0, 0.0, 0.0, 0.0, 0.0, 0.0, -0.0, -0.0, 0.0, 0.0, -0.0, -0.0, 0.0, 0.0, -0.0, -0.0, 0.0, 0.0, 0.0, 0.0, 0.0, 0.0, 0.0, 0.0, 0.0, -0.0, 0.07, -0.07, -0.07, 0.07, -0.0, 0.0, 1.35, -1.35, -1.35, 1.35, 0.0, -0.0, -0.07, 0.07, 0.07, -0.07, 0.0, -0.0, 0.0, -0.0, 0.07, -0.07, -0.07, 0.07, 0.0, -0.0, 1.35, -1.35, -1.35, 1.35, 0.0, -0.0, -0.07, 0.07, 0.07, -0.07, -0.0, 0.0, -0.0, -0.0, 0.07, -0.07, -0.07, 0.07, 0.0, -0.0, 1.35, -1.35, -1.35, 1.35, 0.0, -0.0, -0.07, 0.07, 0.07, -0.07, -0.0, -0.0, 0.0, 0.0, 0.08, -0.07, -0.07, 0.08, -0.0, -0.0, 1.34, -1.33, -1.33, 1.34, -0.0, -0.0, -0.08, 0.07, 0.07, -0.08, -0.0, -0.0], "structure": {"cell_A": [[0.0, 5.511, 0.0], [-9.676, 0.0, 0.0], [0.0, 0.0, 57.6]], "symbols": "O O Ta Ta O O O O O O Ta Ta O O O O Ta Ta O O O O O O Ta Ta O O O O Ta Ta O O O O O O Ta Ta O O O O Ta Ta O O O O O O Ta Ta O O O O Ta Ta O O O O O O Ta Ta O O O O Ta Ta O O O O O O Ta Ta O O S S S S S S P P Ni Ni Ni Ni P P S S S S S S S S S S S S P P Ni Ni Ni Ni P P S S S S S S S S S S S S P P Ni Ni Ni Ni P P S S S S S S S S S S S S P P Ni Ni Ni Ni P P S S S S S S", "substrate_atoms": 84, "positions_from_the_learned_potential_A": [[-4.7, 5.14, 7.1], [-0.15, 2.39, 7.09], [-3.76, 3.65, 7.9], [-1.08, 0.89, 7.9], [-2.57, 2.12, 7.91], [-2.28, 4.88, 7.91], [-0.5, 0.99, 9.7], [-4.35, 3.74, 9.7], [-2.14, 2.86, 11.04], [-2.7, 0.11, 11.04], [-1.19, 1.34, 11.43], [-3.64, 4.09, 11.43], [-0.35, 5.05, 12.25], [-4.49, 2.29, 12.25], [-2.07, 1.22, 13.35], [-2.77, 3.98, 13.35], [-1.23, 4.94, 14.17], [-3.61, 2.19, 14.17], [-0.27, 3.41, 14.55], [-4.56, 0.66, 14.55], [-2.88, 2.55, 15.9], [-1.96, 5.3, 15.9], [-4.56, 4.44, 17.24], [-0.27, 1.68, 17.24], [-3.61, 2.91, 17.63], [-1.23, 0.15, 17.63], [-2.77, 1.12, 18.45], [-2.07, 3.88, 18.45], [-4.49, 2.8, 19.56], [-0.35, 0.05, 19.56], [-3.64, 0.99, 20.35], [-1.2, 3.75, 20.35], [-2.7, 4.98, 20.76], [-2.14, 2.22, 20.76], [-0.49, 4.12, 22.09], [-4.35, 1.36, 22.09], [-2.27, 0.23, 23.86], [-2.57, 2.98, 23.84], [-1.08, 4.21, 23.87], [-3.75, 1.46, 23.87], [-0.18, 2.69, 24.69], [-4.66, 5.45, 24.69], [-9.54, 5.14, 7.1], [-4.99, 2.39, 7.09], [-8.6, 3.65, 7.9], [-5.92, 0.89, 7.9], [-7.41, 2.12, 7.91], [-7.12, 4.88, 7.91], [-5.33, 0.99, 9.7], [-9.18, 3.74, 9.7], [-6.98, 2.86, 11.04], [-7.54, 0.11, 11.04], [-6.03, 1.34, 11.43], [-8.48, 4.09, 11.43], [-5.19, 5.05, 12.25], [-9.33, 2.29, 12.25], [-6.91, 1.22, 13.35], [-7.6, 3.98, 13.35], [-6.07, 4.94, 14.17], [-8.44, 2.19, 14.17], [-5.11, 3.41, 14.55], [-9.4, 0.66, 14.55], [-7.72, 2.55, 15.9], [-6.8, 5.3, 15.9], [-9.4, 4.44, 17.24], [-5.11, 1.68, 17.24], [-8.44, 2.91, 17.63], [-6.07, 0.15, 17.63], [-7.6, 1.12, 18.45], [-6.91, 3.88, 18.45], [-9.33, 2.8, 19.56], [-5.19, 0.04, 19.56], [-8.48, 1.0, 20.36], [-6.03, 3.75, 20.36], [-7.54, 4.98, 20.76], [-6.97, 2.23, 20.76], [-5.35, 4.12, 22.1], [-9.17, 1.37, 22.1], [-7.09, 0.25, 23.88], [-7.42, 3.01, 23.89], [-5.92, 4.22, 23.9], [-8.59, 1.46, 23.9], [-4.99, 2.7, 24.67], [-9.52, 5.45, 24.67], [-0.02, 0.5, 50.51], [-4.85, 3.26, 50.51], [-8.04, 3.33, 50.5], [-1.67, 3.33, 50.5], [-3.2, 0.57, 50.5], [-6.51, 0.57, 50.5], [-0.02, 2.39, 50.03], [-4.85, 5.14, 50.03], [-6.46, 2.38, 48.9], [-3.24, 2.38, 48.9], [-1.63, 5.14, 48.9], [-8.08, 5.14, 48.9], [-0.02, 2.37, 47.77], [-4.85, 5.13, 47.77], [-1.67, 1.43, 47.31], [-8.04, 1.43, 47.31], [-6.51, 4.19, 47.31], [-3.2, 4.19, 47.31], [-0.02, 4.26, 47.3], [-4.85, 1.5, 47.3], [-0.02, 2.32, 43.88], [-4.85, 5.08, 43.88], [-8.04, 5.14, 43.87], [-1.67, 5.14, 43.87], [-3.2, 2.39, 43.87], [-6.51, 2.39, 43.87], [-0.02, 4.2, 43.4], [-4.85, 1.45, 43.4], [-6.46, 4.2, 42.27], [-3.24, 4.2, 42.27], [-1.63, 1.44, 42.27], [-8.08, 1.44, 42.27], [-0.02, 4.19, 41.14], [-4.85, 1.44, 41.14], [-1.67, 3.25, 40.68], [-8.04, 3.25, 40.68], [-6.51, 0.5, 40.68], [-3.2, 0.5, 40.68], [-0.02, 0.56, 40.67], [-4.85, 3.32, 40.67], [-0.02, 4.14, 37.24], [-4.85, 1.38, 37.24], [-8.04, 1.45, 37.24], [-1.67, 1.45, 37.24], [-3.2, 4.21, 37.24], [-6.51, 4.21, 37.24], [-0.02, 0.51, 36.77], [-4.85, 3.27, 36.77], [-6.46, 0.5, 35.64], [-3.24, 0.5, 35.64], [-1.63, 3.26, 35.64], [-8.08, 3.26, 35.64], [-0.02, 0.5, 34.51], [-4.85, 3.25, 34.51], [-1.67, 5.07, 34.05], [-8.04, 5.07, 34.05], [-6.51, 2.31, 34.05], [-3.2, 2.31, 34.05], [-0.02, 2.38, 34.04], [-4.85, 5.14, 34.04], [-0.02, 0.45, 30.61], [-4.85, 3.2, 30.61], [-8.04, 3.27, 30.61], [-1.67, 3.27, 30.61], [-3.2, 0.51, 30.61], [-6.51, 0.51, 30.61], [-0.02, 2.33, 30.14], [-4.85, 5.08, 30.14], [-6.46, 2.32, 29.01], [-3.24, 2.32, 29.01], [-1.63, 5.08, 29.01], [-8.08, 5.08, 29.01], [-0.02, 2.31, 27.88], [-4.85, 5.07, 27.88], [-1.67, 1.38, 27.42], [-8.04, 1.38, 27.42], [-6.51, 4.13, 27.42], [-3.2, 4.13, 27.42], [-0.02, 4.2, 27.41], [-4.85, 1.44, 27.41]], "relaxed_positions_A": [[-4.7, 5.14, 7.1], [-0.15, 2.39, 7.09], [-3.76, 3.65, 7.9], [-1.08, 0.89, 7.9], [-2.57, 2.12, 7.91], [-2.28, 4.88, 7.91], [-0.5, 0.99, 9.7], [-4.35, 3.74, 9.7], [-2.14, 2.86, 11.04], [-2.7, 0.11, 11.04], [-1.19, 1.34, 11.43], [-3.64, 4.09, 11.43], [-0.35, 5.05, 12.25], [-4.49, 2.29, 12.25], [-2.07, 1.22, 13.35], [-2.77, 3.98, 13.35], [-1.23, 4.94, 14.17], [-3.61, 2.19, 14.17], [-0.27, 3.41, 14.55], [-4.56, 0.66, 14.55], [-2.88, 2.55, 15.9], [-1.96, 5.3, 15.9], [-4.56, 4.44, 17.24], [-0.27, 1.68, 17.24], [-3.61, 2.91, 17.63], [-1.23, 0.15, 17.63], [-2.77, 1.12, 18.45], [-2.07, 3.88, 18.45], [-4.49, 2.81, 19.55], [-0.35, 0.05, 19.55], [-3.64, 1.01, 20.36], [-1.19, 3.77, 20.36], [-2.7, 4.99, 20.75], [-2.14, 2.24, 20.76], [-0.48, 4.11, 22.1], [-4.35, 1.35, 22.1], [-2.27, 0.21, 23.84], [-2.56, 2.96, 23.83], [-1.08, 4.21, 23.88], [-3.76, 1.45, 23.88], [-0.18, 2.69, 24.71], [-4.66, 5.44, 24.71], [-9.54, 5.14, 7.1], [-4.99, 2.39, 7.09], [-8.6, 3.65, 7.9], [-5.92, 0.89, 7.9], [-7.41, 2.12, 7.91], [-7.12, 4.88, 7.91], [-5.33, 0.99, 9.7], [-9.18, 3.74, 9.7], [-6.98, 2.86, 11.04], [-7.54, 0.11, 11.04], [-6.03, 1.34, 11.43], [-8.48, 4.09, 11.43], [-5.19, 5.05, 12.25], [-9.33, 2.29, 12.25], [-6.91, 1.22, 13.35], [-7.6, 3.98, 13.35], [-6.07, 4.94, 14.17], [-8.44, 2.19, 14.17], [-5.11, 3.41, 14.55], [-9.4, 0.66, 14.55], [-7.72, 2.55, 15.9], [-6.8, 5.3, 15.9], [-9.4, 4.44, 17.24], [-5.11, 1.68, 17.24], [-8.44, 2.91, 17.63], [-6.07, 0.15, 17.63], [-7.6, 1.12, 18.45], [-6.91, 3.88, 18.45], [-9.33, 2.81, 19.55], [-5.19, 0.05, 19.55], [-8.48, 1.02, 20.37], [-6.03, 3.77, 20.37], [-7.54, 5.0, 20.75], [-6.97, 2.24, 20.75], [-5.34, 4.12, 22.11], [-9.17, 1.37, 22.11], [-7.09, 0.26, 23.87], [-7.43, 3.02, 23.88], [-5.93, 4.22, 23.91], [-8.59, 1.47, 23.91], [-5.0, 2.69, 24.66], [-9.51, 5.45, 24.66], [-0.02, 0.51, 50.37], [-4.85, 3.26, 50.37], [-8.04, 3.33, 50.36], [-1.67, 3.33, 50.36], [-3.2, 0.57, 50.36], [-6.51, 0.57, 50.36], [-0.02, 2.39, 49.89], [-4.85, 5.15, 49.89], [-6.47, 2.38, 48.76], [-3.24, 2.38, 48.76], [-1.63, 5.14, 48.76], [-8.08, 5.14, 48.76], [-0.02, 2.38, 47.63], [-4.85, 5.13, 47.63], [-1.67, 1.44, 47.17], [-8.04, 1.44, 47.17], [-6.51, 4.19, 47.17], [-3.2, 4.19, 47.17], [-0.02, 4.26, 47.16], [-4.85, 1.5, 47.16], [-0.02, 2.32, 43.74], [-4.85, 5.08, 43.74], [-8.04, 5.15, 43.73], [-1.67, 5.15, 43.73], [-3.2, 2.39, 43.73], [-6.51, 2.39, 43.73], [-0.02, 4.21, 43.26], [-4.85, 1.45, 43.26], [-6.47, 4.2, 42.13], [-3.24, 4.2, 42.13], [-1.63, 1.44, 42.13], [-8.08, 1.44, 42.13], [-0.02, 4.19, 41.0], [-4.85, 1.44, 41.0], [-1.67, 3.25, 40.54], [-8.04, 3.25, 40.54], [-6.51, 0.5, 40.54], [-3.2, 0.5, 40.54], [-0.02, 0.57, 40.53], [-4.85, 3.32, 40.53], [-0.02, 4.14, 37.11], [-4.85, 1.39, 37.11], [-8.04, 1.45, 37.1], [-1.67, 1.45, 37.1], [-3.2, 4.21, 37.1], [-6.51, 4.21, 37.1], [-0.02, 0.51, 36.63], [-4.85, 3.27, 36.63], [-6.47, 0.51, 35.5], [-3.24, 0.51, 35.5], [-1.63, 3.26, 35.5], [-8.08, 3.26, 35.5], [-0.02, 0.5, 34.37], [-4.85, 3.26, 34.37], [-1.67, 5.07, 33.91], [-8.04, 5.07, 33.91], [-6.51, 2.32, 33.91], [-3.2, 2.32, 33.91], [-0.02, 2.38, 33.9], [-4.85, 5.14, 33.9], [-0.01, 0.37, 30.59], [-4.86, 3.13, 30.59], [-7.99, 3.29, 30.56], [-1.7, 3.28, 30.59], [-3.17, 0.52, 30.59], [-6.55, 0.53, 30.56], [-0.01, 2.32, 30.08], [-4.86, 5.07, 30.08], [-6.47, 2.32, 28.99], [-3.24, 2.32, 29.03], [-1.63, 5.07, 29.03], [-8.08, 5.08, 28.99], [-0.03, 2.33, 27.9], [-4.84, 5.08, 27.9], [-1.73, 1.35, 27.44], [-8.0, 1.37, 27.39], [-6.54, 4.13, 27.39], [-3.15, 4.11, 27.44], [-0.03, 4.28, 27.46], [-4.84, 1.52, 27.46]], "largest_force_eV_per_A": 0.048}, "run_times": ["structure search with the learned potential PET-MAD and D3 (164 atoms): 248 s on 16 vCPUs (Intel Xeon).", "r²SCAN+rVV10 potentials and edges of a bulk crystal in our DFT code, 2 runs (14 to 20 atoms): 9 to 22 s each on 16 vCPUs (AMD EPYC, Intel Xeon).", "HSE06 band edges of a bulk crystal in our DFT code, 2 runs (14 to 20 atoms): 10 to 23 s each on 16 vCPUs (AMD EPYC).", "r²SCAN+rVV10 relaxation of a slab in our DFT code, 3 runs (80 to 164 atoms): 46 to 1,439 s each on 16 vCPUs (AMD EPYC, Intel Xeon).", "r²SCAN+rVV10 single point of a slab in our DFT code, 3 runs (80 to 164 atoms): 24 to 409 s each on 16 vCPUs (AMD EPYC, Intel Xeon)."]}